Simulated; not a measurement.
{"title": "Electromigration barriers: the Ta antisite with a vacancy in Ta2Si", "crystal": {"formula": "Ta2Si", "structure": "CuAl2 type", "space group": "I4/mcm (140)", "r²SCAN conventional cell's edges in Å, and its angles": [6.166, 6.166, 5.051, 90.0, 90.0, 90.0]}, "method": "Plane-wave PAW DFT in our DFT code, in a periodic cell of 96 sites, at the perfect crystal's lattice at 0 K, with no spin–orbit coupling or zero-point energy. The learned potential PET-MAD proposed the starting structures, and gives none of the values. Structures and vibrations are r²SCAN's, without spin, with 0.25 eV of Gaussian smearing and k-points about 0.25 Å⁻¹ apart. Energies are single points on an interpolated mesh that is three times as fine, extrapolated from 0.15 eV of smearing to none, each with a search for lower electronic and magnetic states at 0.36 Å⁻¹. PBEsol and RPBE take those structures, scaled to their own volumes of the crystal. The smooth cutoff's middle is 360 eV in r²SCAN and 360 eV in the others. Each energy is corrected to zero pressure, by r²SCAN's stress and bulk modulus.", "lab_check": "This method missed its lab check. The main method differed from the measured values of 12 energies of vacancies' formation and migration by 12% on average; 5 elements' activation energies of self-diffusion by 3% on average; 5 elements' diffusion coefficients at high temperatures by a factor of 6.9 on average (all too low); 7 tracers' activation energies in compounds by 27% on average (5 too high); and 4 tracers' diffusion coefficients in compounds by a factor of 110 on average (all too low). Those are in Al, Co, Cu, Mo, MoSi2, Ni2Si, Ni3Al, NiAl, TiAl and W, and we found no firm value for Ru, Rh or Ir. Only the compounds' tracers were outside our limits. Compounds were taken as exactly stoichiometric, though a slight excess of one element can move their energies by more than these misses.", "our_tests": "In r²SCAN, in five or six crystals of high symmetry, cells of over twice the size moved 24 single defects' formation energies by 2% on average (0.13 eV at most), and 10 vacancies' barriers by 2% (0.08 eV). One of those cells' 9 searches for an interstitial missed its lowest form, by 0.2 eV. Denser k-points moved such energies by under 1% on average, and prefactors by up to threefold. A second search, on another potential, repeated 20 of 20 defects' barriers, and VASP's single points differed on 13 by under 1% on average (0.04 eV at most). A search can still miss a lower form or route. ", "about": "As this defect travels it carries 2 Si atoms the other way and 1 Ta atom with it. A migration barrier is the highest saddle of the lowest route found on which the defect advances without end, over the lowest form that has the same atoms, which needn't lie on that route. How much it carries depends on its number too, so the activation energy adds its formation energy, with atoms taken from or given to the bulk. That is an effective energy at 300 °C, with the chemical potentials that the bulk's single defects set at the exact composition. Rates are from classical harmonic transition-state theory, with the forms in equilibrium with each other, and are poor for barriers under about 0.15 eV. All methods use r²SCAN's vibrations of all the free atoms, in which any mode under 1.0 THz counts as that, but for a saddle's unstable one. Diffusion is that of a walk on the listed hops. A hop with no prefactor of its own takes that of r²SCAN's limiting one, and a form with no vibrations of its own takes the entropy of r²SCAN's lowest. The walk's count of parallel paths can be threefold off. The temperatures stand for a working chip, an accelerated test and the hottest step in making its wiring, at zero pressure. The current's force isn't calculated here. Lengths are in Å, volumes in Å³, charges in e and moments in μB. Bader charges are rough, and are left out where the program found their basins unstable.", "search": {"about": "The potential tried hops of near atoms of either element into an empty site, and of two in a chain where one alone fell back. The defect had to stay within about 5 Å across, with at most three further misplaced atoms or empty sites. It sought no saddle over 7 eV. r²SCAN screened the likely hops by single points, and refined the lowest routes by climbing-image elastic bands.", "on the potential": {"forms": 34, "elastic bands": 43}, "in r²SCAN": {"single points": 10, "relaxations": 6, "elastic bands": 8}}, "effective formation energy of its lowest form, eV": {"r²SCAN": 5.33, "PBEsol": 4.91, "RPBE": 4.88, "spread": "0.45 eV, or 9% of their mean size"}, "binding energy of form 1 against its parts far apart (Si vacancy and Ta on Si's site), in eV, positive if bound": {"r²SCAN": 1.02, "PBEsol": 0.89, "RPBE": 0.86}, "supercell": [[0.0, 12.332, 0.0], [-12.332, 0.0, 0.0], [-6.166, 6.166, 10.1026]], "perfect crystal, in r²SCAN": {"Si": {"mean Bader charge": -1.37, "mean Bader volume": 16.1}, "Ta": {"mean Bader charge": 0.68, "mean Bader volume": 16.0}}, "forms, with energies over each method's lowest": [{"form": 1, "energy, eV": {"r²SCAN": 0.0, "PBEsol": 0.0, "RPBE": 0.0}, "in r²SCAN": {"parts": [{"part": "Si vacancy", "neighbours": {"Ta": "1 at 1.58, 4 at 2.51, 4 at 2.86", "Si": "1 at 2.44"}, "neighbours in the perfect cell": {"Si": "2 at 2.53", "Ta": "8 at 2.63"}, "neighbours' mean Bader charges": {"Ta": 0.37, "Si": -1.52}}, {"part": "Ta on Si's site", "neighbours": {"Ta": "4 at 2.57, 4 at 3.13"}, "Bader charge": -0.31, "Bader volume": 19.3}], "the parts' distances from each other, from an antisite's lattice site": [2.53], "other atoms far off any site, with that distance": [["Ta", 0.94]], "structure": {"elements, in order": "Si30Ta65", "positions": [[-12.3322, 12.3318, 3.7835], [-12.3322, 12.3318, 1.2658], [-9.2238, 15.4223, 6.3041], [-9.2825, 3.1259, 3.8269], [-6.1661, 6.1658, 3.7835], [-6.1661, 6.1657, 1.2657], [-15.4074, 15.3898, 6.3041], [-3.0398, 3.1163, 3.827], [-12.3319, 6.1663, 3.8112], [-12.332, 6.1663, 1.254], [-12.332, 6.1663, 9.0163], [-12.3319, 6.1663, 6.3806], [-9.256, 9.2746, 6.3041], [-9.2916, 9.216, 3.827], [-6.1661, 6.1658, 8.8302], [-6.1661, 6.1658, 6.3199], [-15.4407, 9.2416, 6.3042], [-3.0501, 9.2061, 3.827], [-9.2923, 3.1351, 1.2277], [-15.4068, 9.2603, 8.8394], [-12.3322, 12.3318, 8.8302], [-12.3321, 12.3317, 6.3199], [-3.0307, 3.1262, 1.2276], [-9.2373, 9.2407, 8.8393], [-6.1659, 12.3323, 8.7846], [-6.1659, 12.3323, 6.2256], [-9.3008, 9.2061, 1.2276], [-15.4262, 15.4236, 8.8393], [-3.0402, 9.197, 1.2275], [-9.2577, 15.4036, 8.8392], [-4.0886, 1.0074, 0.0902], [-3.846, 11.2616, 2.5142], [-5.0954, 2.3206, 2.5142], [-5.1506, 4.0923, -0.0092], [-10.2586, 1.0151, -0.0092], [-10.2733, 11.2529, 2.5208], [-11.3354, 2.1044, 2.5295], [-11.3405, 4.109, -0.034], [-7.2452, 4.1069, 2.5208], [-7.1504, 14.3422, 4.9273], [-8.2468, 5.1891, 5.0705], [-8.2705, 7.163, 2.5295], [-4.084, 7.1465, -0.0223], [-4.0613, 5.1692, 2.5295], [-5.0871, 8.2245, 2.5208], [-5.1589, 10.2548, 0.0901], [-13.3256, 4.0973, 2.53], [-13.3085, 14.4125, 5.0706], [-14.3916, 5.1688, 5.0932], [-2.069, 7.16, 2.5301], [-10.2747, 7.1579, -0.034], [-10.2631, 5.1724, 2.53], [-11.338, 8.2353, 2.5301], [-11.3513, 10.2496, -0.0223], [-10.272, 7.1637, 5.0931], [-10.2729, 5.1626, 7.6398], [-11.3283, 8.2254, 7.6398], [-11.3551, 10.2513, 5.0705], [-7.2362, 10.0123, 2.5141], [-7.1569, 8.248, 5.0608], [-8.1759, 11.348, 4.9274], [-8.4863, 13.4025, 2.5142], [-4.0856, 7.1426, 5.0705], [-16.4145, 5.1634, 7.5716], [-5.1743, 8.2516, 7.5738], [-5.1819, 10.3221, 4.9274], [-13.3292, 10.2273, 2.5295], [-13.3296, 8.2261, 5.0931], [-14.4144, 11.3407, 5.0608], [-2.0588, 13.4111, 2.5209], [-13.3348, 10.2483, 7.5716], [-7.1734, 2.0774, 0.0903], [-8.2484, 5.1853, -0.0223], [-14.4179, 13.3239, 7.5737], [-10.2501, 13.323, 5.0608], [-10.2461, 11.3402, 7.5738], [-11.3296, 14.4153, 7.5715], [-11.3347, 4.1064, 5.0931], [-7.1768, 10.2667, 7.5294], [-0.9804, 2.0821, -0.0223], [-2.057, 5.1746, -0.0341], [-8.2316, 13.3431, 7.5294], [-4.1558, 13.3165, 4.9274], [-16.4325, 11.321, 7.5295], [-5.1547, 14.3978, 7.5294], [-5.1747, 4.0839, 5.0607], [-13.3353, 16.4391, 7.6398], [-7.1811, 8.2395, -0.0093], [-8.2432, 11.3251, 0.0901], [-14.3912, 7.1695, 7.6398], [-7.158, 16.4119, 7.5738], [-0.9918, 8.2234, -0.034], [-2.0739, 11.3166, -0.0093], [-8.2494, 7.1686, 7.5716], [-6.166, 12.3326, 2.2046]]}}}, {"form": 2, "energy, eV": {"r²SCAN": 0.83, "PBEsol": 0.75, "RPBE": 0.71}, "in r²SCAN": {"parts": ["Si vacancy", "Ta on Si's site"], "the parts' distances from each other, from an antisite's lattice site": [5.04]}}, {"form": 3, "energy, eV": {"r²SCAN": 1.05, "PBEsol": 0.93, "RPBE": 0.9}, "in r²SCAN": {"parts": ["Si vacancy", "Ta on Si's site"], "the parts' distances from each other, from an antisite's lattice site": [4.36]}}, {"form": 4, "energy, eV": {"r²SCAN": 1.4, "PBEsol": 1.39, "RPBE": 1.34}, "in r²SCAN": {"parts": ["Ta vacancy", "Ta on Si's site", "Ta on Si's site"], "the parts' distances from each other, from an antisite's lattice site": [2.63, 2.63, 5.04], "other atoms far off any site, with that distance": [["Ta", 0.94], ["Ta", 0.94]]}}, {"form": 5, "energy, eV": {"r²SCAN": 5.55, "PBEsol": 5.38, "RPBE": 5.07}, "in r²SCAN": {"parts": ["Si vacancy", "Si vacancy", "Ta on Si's site", {"part": "Si interstitial", "neighbours": {"Ta": "1 at 2.26, 1 at 2.29, 1 at 2.39, 1 at 2.42, 1 at 2.47, 1 at 2.57", "Si": "1 at 2.47"}}], "the parts' distances from each other, from an antisite's lattice site": [4.36, 2.53, 2.7, 5.04, 2.42, 2.82], "other atoms far off any site, with that distance": [["Ta", 1.19], ["Ta", 0.8]]}}], "hops, with energies likewise": [{"hop": 1, "from form": 2, "to form": 4, "moves": ["Ta goes 1.39 Å along about ⟨-212⟩, from Ta's site to off the sites"], "saddle, eV": {"r²SCAN": 1.57, "PBEsol": 1.52, "RPBE": 1.46}}, {"hop": 2, "from form": 3, "to form": 2, "moves": ["Si goes 2.56 Å along about ⟨001⟩, from Si's site to Si's site"], "saddle, eV": {"r²SCAN": 2.5, "PBEsol": 2.33, "RPBE": 2.21}, "r²SCAN Vineyard prefactor from form 1, THz": 53.0}, {"hop": 3, "from form": 3, "to form": 3, "moves": ["Ta goes 2.77 Å along about ⟨1-10⟩, from Ta's site to Ta's site", "Ta goes 2.5 Å, from Si's site to Ta's site", "Ta goes 2.5 Å, from Ta's site to Si's site"], "saddle, eV": {"r²SCAN": 3.87, "PBEsol": 3.67, "RPBE": 3.57}}, {"hop": 4, "from form": 1, "to form": 5, "moves": ["Si goes 2.48 Å, from Si's site to off the sites"], "saddle, eV": {"r²SCAN": 5.98, "PBEsol": 5.71, "RPBE": 5.48}, "note": "To within 0.15 Å, its saddle is also that of hop 5, and they share its rate in the diffusion."}, {"hop": 5, "from form": 1, "to form": 5, "moves": ["Si goes 2.49 Å, from Si's site to off the sites"], "saddle, eV": {"r²SCAN": 5.98, "PBEsol": 5.71, "RPBE": 5.48}, "note": "To within 0.15 Å, its saddle is also that of hop 4, and they share its rate in the diffusion."}, {"hop": 6, "from form": 3, "to form": 5, "moves": ["Si goes 2.81 Å along about ⟨-122⟩, from Si's site to off the sites", "Ta goes 1.34 Å along about ⟨001⟩, from Si's site to off the sites"], "saddle, eV": {"r²SCAN": 6.5, "PBEsol": 6.28, "RPBE": 5.93}, "r²SCAN Vineyard prefactor from form 1, THz": 60.0}], "directions": {"in the basal plane": {"the hops in one period of r²SCAN's route, each in some orientation and sense": [6, 4, 5, 6, 3], "limiting hop": {"r²SCAN": 6, "PBEsol": 6, "RPBE": 6}, "migration barrier, eV": {"r²SCAN": 6.5, "PBEsol": 6.28, "RPBE": 5.93, "spread": "0.57 eV, or 9% of their mean size"}, "activation energy, with its formation, eV": {"r²SCAN": 11.83, "PBEsol": 11.19, "RPBE": 10.81, "spread": "1.02 eV, or 9% of their mean size"}, "r²SCAN migration volume": 12.9, "rates": {"r²SCAN unstable mode, i THz": 2.8, "r²SCAN Vineyard prefactor from form 1, in the fixed cell, THz": 60.0, "prefactor with thermal expansion, as used, THz": 3600.0, "log10 of the passages over one such saddle each way, per second, over the number of defects in the lowest form": {"100 °C": {"r²SCAN": -72.2, "PBEsol": -69.2, "RPBE": -64.5, "spread": 7.7}, "300 °C": {"r²SCAN": -41.6, "PBEsol": -39.6, "RPBE": -36.6, "spread": 5.0}, "400 °C": {"r²SCAN": -33.1, "PBEsol": -31.4, "RPBE": -28.8, "spread": 4.3}}}, "log10 of the defect's own diffusion coefficient at 300 °C, in cm²/s": {"r²SCAN": -56.6, "PBEsol": -54.7, "RPBE": -51.6}, "limiting saddle, in r²SCAN": {"moving atoms": [{"element": "Si", "off the straight line": 0.33, "neighbours": {"Ta": "2 at 2.30, 1 at 2.36, 1 at 2.39, 1 at 2.52", "Si": "1 at 2.82"}, "Bader charge": -0.96, "Bader volume": 15.9}, {"element": "Ta", "off the straight line": 0.14, "neighbours": {"Si": "1 at 2.39, 1 at 2.78", "Ta": "2 at 2.62, 1 at 2.80, 1 at 2.85, 2 at 2.90, 1 at 2.92, 1 at 2.99"}, "Bader charge": -0.11, "Bader volume": 17.8}], "structure": {"elements, in order": "Si30Ta65", "positions": [[-6.8997, 14.0448, 1.9703], [-12.3389, 12.3268, 3.8117], [-12.3474, 12.3313, 1.256], [-9.2429, 15.4116, 6.2899], [-6.1663, 6.15, 3.7845], [-6.1566, 6.1772, 1.266], [-15.3699, 15.4281, 6.3438], [-2.9003, 3.1603, 3.9108], [-12.2906, 6.1465, 3.7985], [-12.2924, 6.1636, 1.2537], [-12.3427, 6.1868, 8.9292], [-12.3029, 6.1417, 6.3523], [-9.257, 9.2314, 6.3271], [-9.3071, 9.1717, 3.839], [-6.1916, 6.1312, 8.8152], [-6.2077, 6.1189, 6.2895], [-15.4356, 9.2288, 6.3026], [-3.0504, 9.1927, 3.8188], [-9.2676, 3.049, 1.237], [-15.53, 9.2802, 8.7867], [-12.3346, 12.3191, 8.8444], [-12.3335, 12.3102, 6.3406], [-2.9524, 3.1369, 1.1832], [-9.234, 9.2164, 8.8461], [-6.1626, 12.3432, 8.7736], [-6.1947, 12.3719, 6.1017], [-9.2938, 9.1942, 1.2091], [-15.4185, 15.4523, 8.8551], [-3.0645, 9.2017, 1.2302], [-9.2819, 15.4052, 8.8485], [-4.1585, 0.9883, 0.1396], [-3.8328, 11.2745, 2.5317], [-4.7944, 2.329, 2.6377], [-5.1105, 4.1141, 0.0051], [-10.2851, 0.975, -0.0676], [-10.4198, 11.0984, 2.5367], [-11.358, 2.1506, 2.522], [-11.3588, 4.1098, -0.0309], [-7.2155, 4.1555, 2.5065], [-7.2808, 14.4461, 4.8287], [-8.2852, 5.1003, 5.0025], [-8.2812, 7.1352, 2.5129], [-4.0843, 7.1428, -0.0116], [-4.0256, 5.171, 2.5417], [-5.1045, 8.2319, 2.5396], [-5.1931, 10.345, 0.1353], [-13.2788, 4.1023, 2.5206], [-13.2504, 14.4135, 5.1228], [-14.3703, 5.2136, 5.1011], [-2.0451, 7.1489, 2.525], [-10.2547, 7.1549, -0.0479], [-10.1982, 5.0567, 2.5523], [-11.3415, 8.2254, 2.5235], [-11.3769, 10.2267, -0.0468], [-10.2331, 7.1228, 5.081], [-10.2664, 5.1506, 7.6276], [-11.309, 8.2274, 7.5987], [-11.374, 10.2055, 5.11], [-7.2664, 10.0093, 2.5366], [-7.1876, 8.2213, 5.052], [-8.3062, 11.3011, 5.0094], [-8.9039, 13.1549, 2.672], [-4.1039, 7.1316, 5.0625], [-16.441, 5.1666, 7.5663], [-5.2116, 8.2149, 7.5434], [-5.1563, 10.2308, 5.0239], [-13.345, 10.2244, 2.5208], [-13.3266, 8.2061, 5.0777], [-14.4009, 11.3081, 5.0581], [-2.0363, 13.4253, 2.5478], [-13.3779, 10.2423, 7.579], [-7.2048, 2.257, -0.3047], [-8.2741, 5.1717, -0.0302], [-14.4135, 13.3468, 7.599], [-10.2777, 13.373, 5.1007], [-10.2405, 11.3207, 7.5984], [-11.3466, 14.4084, 7.6009], [-11.2583, 4.0684, 5.0457], [-7.1701, 10.2825, 7.5226], [-0.9537, 2.0597, -0.054], [-2.0446, 5.1953, -0.042], [-8.225, 13.3389, 7.5181], [-4.0329, 13.3436, 5.0297], [-16.4463, 11.3513, 7.5052], [-5.1604, 14.4049, 7.5215], [-5.1258, 4.0469, 5.055], [-13.3273, 16.4392, 7.6426], [-7.1502, 8.2488, -0.0099], [-8.169, 11.3594, 0.1516], [-14.4344, 7.154, 7.5738], [-7.181, 16.3898, 7.5717], [-1.0131, 8.2254, -0.0319], [-2.1005, 11.3368, -0.0111], [-8.2676, 7.1394, 7.5806], [-6.1364, 12.2385, 3.3286]]}}}, "along c": {"the hops in one period of r²SCAN's route, each in some orientation and sense": [2, 1, 1, 2, 2, 1, 1, 2], "limiting hop": {"r²SCAN": 2, "PBEsol": 2, "RPBE": 2}, "migration barrier, eV": {"r²SCAN": 2.5, "PBEsol": 2.33, "RPBE": 2.21, "spread": "0.29 eV, or 12% of their mean size"}, "form 1 isn't on this route, whose barrier from its own lowest form is, in eV": {"r²SCAN": 1.67, "PBEsol": 1.58, "RPBE": 1.5}, "activation energy, with its formation, eV": {"r²SCAN": 7.83, "PBEsol": 7.24, "RPBE": 7.09, "spread": "0.74 eV, or 10% of their mean size"}, "r²SCAN migration volume": 4.7, "rates": {"r²SCAN unstable mode, i THz": 5.6, "r²SCAN Vineyard prefactor from form 1, in the fixed cell, THz": 53.0, "prefactor with thermal expansion, as used, THz": 230.0, "log10 of the passages over one such saddle each way, per second, over the number of defects in the lowest form": {"100 °C": {"r²SCAN": -19.4, "PBEsol": -17.1, "RPBE": -15.5, "spread": 3.9}, "300 °C": {"r²SCAN": -7.6, "PBEsol": -6.1, "RPBE": -5.1, "spread": 2.5}, "400 °C": {"r²SCAN": -4.4, "PBEsol": -3.1, "RPBE": -2.2, "spread": 2.2}}}, "log10 of the defect's own diffusion coefficient at 300 °C, in cm²/s": {"r²SCAN": -22.8, "PBEsol": -21.3, "RPBE": -20.3}, "limiting saddle, in r²SCAN": {"moving atoms": [{"element": "Si", "off the straight line": 0.01, "neighbours": {"Ta": "4 at 2.45"}, "Bader charge": -1.04, "Bader volume": 18.2}], "structure": {"elements, in order": "Si30Ta65", "positions": [[-6.2046, 12.3418, 1.2354], [-12.3541, 12.3128, 3.7629], [-12.3252, 12.3523, 1.2765], [-9.2714, 15.4285, 5.1074], [-6.1443, 6.1847, 3.7627], [-6.1695, 6.1412, 1.2771], [-15.4138, 15.4273, 6.3204], [-3.0788, 3.082, 3.7903], [-12.3494, 6.1882, 3.7646], [-12.3019, 6.1615, 1.2786], [-12.3138, 6.1628, 8.8223], [-12.3558, 6.1934, 6.3349], [-9.2551, 9.2204, 6.3285], [-9.2515, 9.2469, 3.7954], [-6.1702, 6.1341, 8.8232], [-6.1455, 6.18, 6.3306], [-15.4042, 9.2521, 6.3322], [-3.0822, 9.2515, 3.7742], [-9.2503, 3.111, 1.2719], [-15.4169, 9.2555, 8.8607], [-12.3232, 12.3631, 8.8223], [-12.3502, 12.3185, 6.3269], [-3.071, 3.0813, 1.2418], [-9.2481, 9.2452, 8.8509], [-6.1854, 12.3327, 8.8419], [-6.1505, 12.3024, 6.3646], [-9.2634, 9.2503, 1.241], [-15.4139, 15.4153, 8.8469], [-3.0861, 9.2435, 1.2207], [-9.2495, 15.4178, 8.7857], [-4.0775, 0.9898, -0.0205], [-4.0635, 11.3149, 2.4687], [-5.1556, 2.1417, 2.4791], [-5.1676, 4.092, -0.0102], [-10.2674, 1.0177, 0.0156], [-10.2266, 11.3314, 2.525], [-11.2669, 2.115, 2.5895], [-11.3298, 4.091, 0.0218], [-7.2536, 4.0553, 2.6089], [-7.0249, 14.452, 5.1913], [-8.2161, 5.3141, 5.0478], [-8.2677, 7.1615, 2.5168], [-4.0944, 7.1729, -0.0272], [-4.0588, 5.1688, 2.5047], [-5.1439, 8.2449, 2.5052], [-5.1618, 10.2492, -0.0538], [-13.329, 4.0745, 2.5224], [-13.3385, 14.3742, 5.049], [-14.4155, 5.1797, 5.0488], [-2.0778, 7.1797, 2.5054], [-10.2434, 7.1607, -0.001], [-10.2175, 5.0875, 2.6146], [-11.3288, 8.2607, 2.5162], [-11.3386, 10.2556, 0.0031], [-10.3032, 7.173, 5.0501], [-10.2341, 5.1069, 7.497], [-11.3337, 8.2593, 7.5911], [-11.348, 10.2423, 5.0548], [-7.1886, 10.1946, 2.4688], [-7.1684, 8.2471, 5.0504], [-8.2581, 11.2851, 5.1351], [-8.3494, 13.4853, 2.6035], [-4.0748, 7.1755, 5.0552], [-16.4042, 5.1657, 7.5896], [-5.1483, 8.2345, 7.5938], [-5.1414, 10.2166, 5.0868], [-13.34, 10.2456, 2.499], [-13.3401, 8.252, 5.048], [-14.4128, 11.3118, 5.0473], [-2.0934, 13.3445, 2.5121], [-13.338, 10.26, 7.5947], [-7.1756, 2.0865, -0.01], [-8.2298, 5.1686, 0.0116], [-14.4154, 13.3447, 7.5854], [-10.2902, 13.2004, 5.0372], [-10.2515, 11.3151, 7.5825], [-11.2528, 14.4427, 7.4829], [-11.483, 4.1317, 5.0569], [-7.1639, 10.2225, 7.6215], [-0.9895, 2.0719, -0.0074], [-2.08, 5.1714, 0.0128], [-8.2821, 13.375, 7.5491], [-4.0479, 13.3288, 5.0928], [-16.4083, 11.3277, 7.6179], [-5.168, 14.4245, 7.6118], [-5.1285, 4.1425, 5.0397], [-13.327, 16.4072, 7.5771], [-7.167, 8.2426, 0.0015], [-8.2679, 11.3425, -0.0361], [-14.4149, 7.1807, 7.5915], [-7.2505, 16.3817, 7.4797], [-1.0065, 8.2391, -0.0212], [-2.0653, 11.3197, -0.0253], [-8.2527, 7.1587, 7.5872], [-6.2056, 12.3399, 3.7832]]}}}}, "for reference, copper's vacancy, calculated alike": {"migration barrier, eV": {"r²SCAN": 0.81, "PBEsol": 0.82, "RPBE": 0.69}, "activation energy, with its formation, eV": {"r²SCAN": 1.96, "PBEsol": 2.07, "RPBE": 1.68}}, "doubts": ["Some of these results are doubtful; see the notes after them."], "notes_on_the_results": {"doubts": ["The potential's search left paths untried or unsettled that might be lower in the basal plane."]}, "run_times": ["r²SCAN relaxation of the crystal, and its stresses in each functional, in our DFT code (6 atoms): 77 s on 16 vCPUs (AMD EPYC).", "r²SCAN relaxation in our DFT code (96 atoms): 20 s on 16 vCPUs (AMD EPYC).", "r²SCAN single point, with a search for lower electronic states, in our DFT code (96 atoms): 628 s on 16 vCPUs (AMD EPYC).", "PBEsol single point, with a search for lower electronic states, in our DFT code (96 atoms): 270 s on 16 vCPUs (AMD EPYC).", "RPBE single point, with a search for lower electronic states, in our DFT code (96 atoms): 248 s on 16 vCPUs (AMD EPYC).", "r²SCAN vibrations in our DFT code, 5 runs (95 to 96 atoms): 15 to 920 s each on one H200.", "search for forms and paths on a learned potential (95 atoms): 1,570 s on 16 vCPUs (AMD EPYC).", "r²SCAN single points on proposed structures in our DFT code, 2 runs (95 atoms): 307 to 397 s each on 16 vCPUs (AMD EPYC).", "r²SCAN relaxation in our DFT code, 6 runs (95 atoms): 13 to 15 s each on one H200.", "r²SCAN climbing-image elastic band in our DFT code, 8 runs (95 atoms): 28 to 53 s each on one H200.", "r²SCAN single point, with a search for lower electronic states, in our DFT code, 11 runs (95 atoms): 21 to 31 s each on one H200.", "PBEsol single point, with a search for lower electronic states, in our DFT code, 11 runs (95 atoms): 15 to 23 s each on one H200.", "RPBE single point, with a search for lower electronic states, in our DFT code, 11 runs (95 atoms): 15 to 21 s each on one H200."]}